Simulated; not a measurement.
{"series": "The 180° wall on (10-10), the zigzag inversion boundary IDB*, in AlN, a bulk crystal strained across its polar axis, by +4% in both directions, with c relaxed, as in a film, with a defect at (0.667, 0.333, 0) of the non-polar parent's cell, in a supercell of 216 sites", "what_changes": "the defect", "about": "These values are gathered from the members' own records, and the series may have further members that aren't given here. A pair of members is compared in the methods that have both. The methods disagree on it if two put it in opposite orders, each by more than any stated margin, and it's otherwise too close to tell if one is within that margin. Signs are counted likewise. A percentage is null where the mean size is within the margin. Agreement between methods doesn't show that they're right.", "quantities": [{"quantity": "the defect's binding energy to the wall, in eV", "methods_and_checks": ["Plane-wave PAW DFT at 0 K in the DFT code. The structures are r²SCAN+rVV10's, and the other methods are single points on those, scaled to their own lattices. No measured binding energy was found. In cells of 1.5 to 2.25 times the area, those of 54 cases in wurtzites changed on average by 7% of their mean size (one more took another form), three in PbTiO₃ by 27% and nine in HfO₂ by 23%."], "members": [{"member": "C in place of N, with a charge of −1", "r²SCAN+rVV10": 0.049, "r²SCAN": 0.042, "PBEsol": 0.054, "LDA": 0.058, "HSE06": 0.044}, {"member": "O in place of N, with a charge of +1", "r²SCAN+rVV10": 0.098, "r²SCAN": 0.098, "PBEsol": 0.094, "LDA": 0.095, "HSE06": 0.101}, {"member": "a vacancy of N, with a charge of +1", "r²SCAN+rVV10": 0.158, "r²SCAN": 0.156, "PBEsol": 0.138, "LDA": 0.144, "HSE06": 0.147}], "agreement": {"margin": 0.02, "all methods": {"on_each_member's_sign": {"agree": 3, "disagree": 0}, "on_each_pair's_order": {"agree": 3, "disagree": 0}}, "r²SCAN against r²SCAN+rVV10": {"on_each_member's_sign": {"agree": 3, "disagree": 0}, "on_each_pair's_order": {"agree": 3, "disagree": 0}, "mean_difference": -0.003, "mean_absolute_difference_as_percent_of_the_mean_size": 3.0, "mean_absolute_difference_in_changes_between_members_as_percent_of_their_mean_size": 6.4}, "PBEsol against r²SCAN+rVV10": {"on_each_member's_sign": {"agree": 3, "disagree": 0}, "on_each_pair's_order": {"agree": 3, "disagree": 0}, "mean_difference": -0.00633, "mean_absolute_difference_as_percent_of_the_mean_size": 9.5, "mean_absolute_difference_in_changes_between_members_as_percent_of_their_mean_size": 22.9}, "LDA against r²SCAN+rVV10": {"on_each_member's_sign": {"agree": 3, "disagree": 0}, "on_each_pair's_order": {"agree": 3, "disagree": 0}, "mean_difference": -0.00267, "mean_absolute_difference_as_percent_of_the_mean_size": 8.5, "mean_absolute_difference_in_changes_between_members_as_percent_of_their_mean_size": 21.1}, "HSE06 against r²SCAN+rVV10": {"on_each_member's_sign": {"agree": 3, "disagree": 0}, "on_each_pair's_order": {"agree": 3, "disagree": 0}, "mean_difference": -0.00433, "mean_absolute_difference_as_percent_of_the_mean_size": 6.2, "mean_absolute_difference_in_changes_between_members_as_percent_of_their_mean_size": 12.8}}}, {"quantity": "the barrier of the step through the defect, as the mean of its two directions, less the clean wall's, in eV", "methods_and_checks": ["Plane-wave PAW DFT at 0 K in the DFT code. The structures are r²SCAN+rVV10's, and the other methods are single points on those, scaled to their own lattices. These barriers are for a periodic cell, and none has been checked against a measurement. In AlN eight defects' effects on one changed by 100% of their mean size, on average, in a cell of twice the area. The wall was held flat, so that all the rows of atoms in one plane reverse together. A wall that moves row by row meets lower barriers."], "members": [{"member": "C in place of N, with a charge of −1", "r²SCAN+rVV10": -0.108, "r²SCAN": -0.109, "PBEsol": -0.101, "LDA": -0.103, "HSE06": -0.108}, {"member": "O in place of N, with a charge of +1", "r²SCAN+rVV10": -0.063, "r²SCAN": -0.059, "PBEsol": -0.063, "LDA": -0.069, "HSE06": -0.058}, {"member": "a vacancy of N, with a charge of +1", "r²SCAN+rVV10": -0.177, "r²SCAN": -0.173, "PBEsol": -0.165, "LDA": -0.169, "HSE06": -0.159}], "agreement": {"margin": 0.02, "all methods": {"on_each_member's_sign": {"agree": 3, "disagree": 0}, "on_each_pair's_order": {"agree": 3, "disagree": 0}}, "r²SCAN against r²SCAN+rVV10": {"on_each_member's_sign": {"agree": 3, "disagree": 0}, "on_each_pair's_order": {"agree": 3, "disagree": 0}, "mean_difference": 0.00233, "mean_absolute_difference_as_percent_of_the_mean_size": 2.6, "mean_absolute_difference_in_changes_between_members_as_percent_of_their_mean_size": 4.4}, "PBEsol against r²SCAN+rVV10": {"on_each_member's_sign": {"agree": 3, "disagree": 0}, "on_each_pair's_order": {"agree": 3, "disagree": 0}, "mean_difference": 0.00633, "mean_absolute_difference_as_percent_of_the_mean_size": 5.5, "mean_absolute_difference_in_changes_between_members_as_percent_of_their_mean_size": 10.5}, "LDA against r²SCAN+rVV10": {"on_each_member's_sign": {"agree": 3, "disagree": 0}, "on_each_pair's_order": {"agree": 3, "disagree": 0}, "mean_difference": 0.00233, "mean_absolute_difference_as_percent_of_the_mean_size": 5.5, "mean_absolute_difference_in_changes_between_members_as_percent_of_their_mean_size": 12.3}, "HSE06 against r²SCAN+rVV10": {"on_each_member's_sign": {"agree": 3, "disagree": 0}, "on_each_pair's_order": {"agree": 3, "disagree": 0}, "mean_difference": 0.00767, "mean_absolute_difference_as_percent_of_the_mean_size": 6.6, "mean_absolute_difference_in_changes_between_members_as_percent_of_their_mean_size": 15.8}}}, {"quantity": "the highest climb to pass the defect, in the harder direction, less the clean wall's barrier, in eV", "methods_and_checks": ["Plane-wave PAW DFT at 0 K in the DFT code. The structures are r²SCAN+rVV10's, and the other methods are single points on those, scaled to their own lattices. These barriers are for a periodic cell, and none has been checked against a measurement. In AlN eight defects' effects on one changed by 100% of their mean size, on average, in a cell of twice the area. The wall was held flat, so that all the rows of atoms in one plane reverse together. A wall that moves row by row meets lower barriers."], "members": [{"member": "C in place of N, with a charge of −1", "r²SCAN+rVV10": 0.084, "r²SCAN": 0.077, "PBEsol": 0.087, "LDA": 0.091, "HSE06": 0.079}, {"member": "O in place of N, with a charge of +1", "r²SCAN+rVV10": 0.107, "r²SCAN": 0.106, "PBEsol": 0.102, "LDA": 0.104, "HSE06": 0.108}, {"member": "a vacancy of N, with a charge of +1", "r²SCAN+rVV10": 0.173, "r²SCAN": 0.173, "PBEsol": 0.152, "LDA": 0.157, "HSE06": 0.163}], "agreement": {"margin": 0.02, "all methods": {"on_each_member's_sign": {"agree": 3, "disagree": 0}, "on_each_pair's_order": {"agree": 2, "disagree": 0, "too_close_to_tell": 1}}, "r²SCAN against r²SCAN+rVV10": {"on_each_member's_sign": {"agree": 3, "disagree": 0}, "on_each_pair's_order": {"agree": 3, "disagree": 0}, "mean_difference": -0.00267, "mean_absolute_difference_as_percent_of_the_mean_size": 2.2, "mean_absolute_difference_in_changes_between_members_as_percent_of_their_mean_size": 7.9}, "PBEsol against r²SCAN+rVV10": {"on_each_member's_sign": {"agree": 3, "disagree": 0}, "on_each_pair's_order": {"agree": 2, "disagree": 0, "too_close_to_tell": 1}, "mean_difference": -0.00767, "mean_absolute_difference_as_percent_of_the_mean_size": 8.0, "mean_absolute_difference_in_changes_between_members_as_percent_of_their_mean_size": 27.0}, "LDA against r²SCAN+rVV10": {"on_each_member's_sign": {"agree": 3, "disagree": 0}, "on_each_pair's_order": {"agree": 2, "disagree": 0, "too_close_to_tell": 1}, "mean_difference": -0.004, "mean_absolute_difference_as_percent_of_the_mean_size": 7.1, "mean_absolute_difference_in_changes_between_members_as_percent_of_their_mean_size": 25.8}, "HSE06 against r²SCAN+rVV10": {"on_each_member's_sign": {"agree": 3, "disagree": 0}, "on_each_pair's_order": {"agree": 3, "disagree": 0}, "mean_difference": -0.00467, "mean_absolute_difference_as_percent_of_the_mean_size": 4.4, "mean_absolute_difference_in_changes_between_members_as_percent_of_their_mean_size": 12.4}}}]}